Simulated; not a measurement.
{"material": "Pm-3m ZrRh₃(111) on P2₁2₁2₁ BaGeO₃(001)", "family": "metals on semiconductors and insulators", "design": {"substrate": "BaGeO3", "film": "ZrRh3", "fit": 1}, "method": "One abrupt interface between two stoichiometric slabs in vacuum, at 0 K, with the film strained to the substrate. Indices are on the axes of each space group's standard setting. Each crystal was relaxed beforehand in r²SCAN+rVV10 in VASP. The learned potential PET-MAD ranked its faces and endings, and with D3 chose the arrangement, and but for magnetic metals and some other magnets set the film's thinning and inner displacements and each slab's far face, which DFT holds as they are. r²SCAN+rVV10 in our DFT code (PAW, 480 eV, dipole correction) relaxed up to 6 Å on each side of the interface, and the same atoms of each slab alone, for up to three pairs of endings. The values are those of the pair with the highest work of separation less the cost of its two cuts, which is the potential's less what the bare slabs gain in DFT. Band edges are those of the unstrained bulk crystals in HSE06, plus any spin–orbit shift from r²SCAN in VASP, lined up by the atoms' potentials in each slab's middle, and followed to the interface along any field there.", "check_against_measurements": {"summary": "The barriers were compared with published measurements on 249 pairs, whatever face was measured and with a pair's two barriers related by its measured gap, and were 0.45 eV off for electrons and 0.53 for holes (root mean square), with the largest misses on wide gaps. Their differences between two substrates under one metal beat predicting none, though for electrons only narrowly without the gaps of over 5 eV, but those between two metals on one substrate didn't: they were 0.44 eV off against 0.38, though 70% of those measured at 0.2 eV or more had the right sign. The works were compared with those of 62 pairs, mostly from liquid drops on ceramics or glass and then raised by 28% (the median by which the solid metals' calculated surface energies exceed their liquids' measured surface tensions), and were 0.76 J/m² too high on average, most of all on nitrides, SiC and diamond, and their differences were worse than predicting none (1.04 against 0.54 J/m²). The dipole is unchecked. Where two metals' barriers were calculated to differ by 0.65 eV or more, the measured difference was typically a third of that, so a ranking of metals is the calculation's, and may not hold in real contacts. The 25 electron barriers that were calculated at 0.6 eV or less, with 1.5 eV or more for holes, were 0.5 eV too low on average. About a fifth of the library was added after this comparison: most of its magnets, ordered alloys and semimetals, every crystal of over 24 atoms, and those with Pr, Nd or a noble gas. Eleven electron barriers with those metals, seven of them Cr's, were then 0.77 eV off, or 0.43 without Cr on BN, which was 2.2 eV too low. Three more were stopped unfinished.", "properties": {"electron barrier": {"bar": "missed, with an error in a change of substrate of 0.63 eV, against a bar of 0.40 and 1.31 for predicting no change", "least_change_taken_as_resolved": "0.65 eV"}, "hole barrier": {"bar": "missed, with an error in a change of substrate of 0.80 eV, against a bar of 0.40 and 1.71 for predicting no change", "least_change_taken_as_resolved": "0.8 eV"}}, "failed": {"a barrier's change between two metals on one substrate": "an error of 0.44 eV, against a bar of 0.40 and 0.38 for predicting no change", "work of separation": "an error in a change of 1.04 J/m², against a bar of 0.45 and 0.54 for predicting no change"}}, "known_limit": "Against measurements of liquid metals on crystals with a gap, this method's works of separation did worse than predicting no change. They are those of ideal, clean faces, and can be many times the measured ones, above all on diamond, SiC and nitrides.", "warnings": ["Nothing tests how far the two crystals would react in time, or whether this interface could be grown. Other faces, endings or oxygen contents can give very different values."], "substrate": {"formula": "BaGeO3", "space_group": "P2_12_12_1", "lattice_lengths_A": [4.594, 5.7, 12.793], "face": "(001)", "cells_in_the_ending": 1, "outer_planes_before_relaxing": "O, Ba at 0.5 Å, GeO at 1.2 Å, O at 1.6 Å", "on_the_relaxed_bare_face": "each element's outermost atom lies at a depth of 0.0 Å for O, 0.4 Å for Ba and 1.1 Å for Ge", "hse06_gap_eV": 5.51, "r2scan_rvv10_gap_without_spin_orbit_coupling_eV": 4.32, "spin_orbit_coupling_included": true, "bare_ionisation_energy_eV": 6.62, "bare_electron_affinity_eV": 1.11}, "film": {"formula": "ZrRh3", "space_group": "Pm-3m", "lattice_lengths_A": [3.922, 3.922, 3.922], "face": "(111)", "cells_in_the_ending": 1, "outer_planes_before_relaxing": "ZrRh₃, ZrRh₃ at 2.3 Å", "on_the_relaxed_bare_face": "each element's outermost atom lies at a depth of 0.0 Å for Rh and 0.0 Å for Zr", "note": "The lattice lengths are the unstrained crystal's, and the bare levels the strained film's.", "bare_work_function_eV": 4.55}, "fit": "2 cells of ZrRh₃(111) on 2 of BaGeO₃(001), with [10-1] along [010], in 52.4 Å² and 108 atoms; the film is strained by +2.8% and −4.4% in the plane and +0.7% along its normal", "values": {"electron_barrier_eV": 0.52, "hole_barrier_eV": 4.98, "work_of_separation_J_per_m2": 1.41, "shortest_distance_across_A": 2.13, "interface_dipole_eV": 2.91}, "standard_errors": {}, "definitions": {"electron_barrier_eV": "The substrate's conduction edge less the Fermi level.", "hole_barrier_eV": "The Fermi level less the substrate's valence edge.", "work_of_separation_J_per_m2": "The energy to part the interface into two relaxed slabs, with the film still strained.", "shortest_distance_across_A": "The shortest distance between an atom of the substrate and one of the film.", "interface_dipole_eV": "How far joining raises the film's levels against the substrate's, from where a common vacuum level puts them."}, "search": ["the learned potential PET-MAD, with D3's dispersion, relaxed 32 placings, and has a work of separation of 1.58 J/m² for this one", "BaGeO₃ ends, before relaxing and in one cell of its face, in O, Ba at 0.5 Å, GeO at 1.2 Å, O at 1.6 Å", "ZrRh₃ ends, before relaxing and in one cell of its face, in ZrRh₃, ZrRh₃ at 2.3 Å"], "other_endings": [], "bonding": "shortest distance across 2.13 Å (Zr–O, the film's atom first); contacts within 1.17 times their covalent radii and 0.7 Å of both atoms' shortest: Zr–O 3.8 per nm² at 2.13–2.22 Å, Rh–O 1.9 per nm² at 2.34 Å, Rh–Ba 3.8 per nm² at 2.89–2.91 Å", "structure": {"cell_A": [[0.0, 5.7, 0.0], [-9.187, 0.0, 0.0], [0.0, 0.0, 44.8]], "symbols": "O Ba O Ge O O Ge O Ba O O Ba O Ge O O Ge O Ba O O Ba O Ge O O Ge O Ba O O Ba O Ge O O Ge O Ba O O Ba O Ge O O Ge O Ba O O Ba O Ge O O Ge O Ba O Zr Rh Rh Rh Zr Rh Rh Rh Zr Rh Rh Rh Zr Rh Rh Rh Zr Rh Rh Rh Zr Rh Rh Rh Zr Rh Rh Rh Zr Rh Rh Rh Zr Rh Rh Rh Zr Rh Rh Rh Zr Rh Rh Rh Zr Rh Rh Rh", "substrate_atoms": 60, "positions_from_the_learned_potential_A": [[-3.52, 5.24, 7.06], [-1.29, 1.01, 7.47], [-3.52, 2.3, 8.0], [-3.81, 3.98, 8.18], [-1.01, 4.01, 8.52], [-3.31, 4.43, 9.88], [-1.53, 4.56, 10.15], [-1.24, 0.57, 10.23], [-3.6, 1.8, 10.95], [-1.19, 3.5, 11.45], [-3.42, 0.64, 13.33], [-1.04, 4.67, 13.8], [-3.4, 3.45, 14.46], [-3.11, 1.75, 14.61], [-1.32, 1.65, 14.92], [-3.62, 1.2, 16.25], [-0.81, 1.1, 16.57], [-1.1, 5.1, 16.71], [-3.34, 3.88, 17.37], [-1.13, 2.21, 17.85], [-3.45, 4.95, 19.86], [-1.26, 0.98, 20.18], [-3.69, 2.17, 20.95], [-3.85, 3.88, 21.14], [-0.93, 3.72, 21.42], [-3.24, 4.28, 22.79], [-1.46, 4.39, 23.01], [-1.18, 0.38, 22.92], [-3.5, 1.5, 23.7], [-1.13, 3.21, 24.24], [-8.11, 5.24, 7.06], [-5.88, 1.01, 7.47], [-8.11, 2.3, 8.0], [-8.4, 3.98, 8.18], [-5.61, 4.01, 8.52], [-7.91, 4.43, 9.88], [-6.13, 4.56, 10.15], [-5.83, 0.57, 10.23], [-8.19, 1.8, 10.95], [-5.78, 3.5, 11.45], [-8.02, 0.64, 13.33], [-5.63, 4.67, 13.8], [-7.99, 3.45, 14.46], [-7.7, 1.75, 14.61], [-5.92, 1.65, 14.92], [-8.21, 1.2, 16.25], [-5.4, 1.1, 16.57], [-5.69, 5.1, 16.71], [-7.93, 3.88, 17.37], [-5.72, 2.21, 17.85], [-8.1, 4.96, 19.85], [-5.86, 0.87, 20.01], [-7.9, 2.16, 20.96], [-8.33, 3.83, 21.12], [-5.55, 4.31, 21.58], [-7.87, 4.41, 22.79], [-6.13, 4.32, 23.29], [-5.8, 0.1, 24.14], [-8.18, 1.5, 23.72], [-5.81, 2.87, 24.15], [-9.11, 0.26, 37.71], [-6.83, 1.7, 37.73], [-9.12, 3.11, 37.71], [-6.83, 4.53, 37.74], [-7.55, 3.11, 35.51], [-0.65, 1.68, 35.51], [-7.54, 0.26, 35.51], [-0.65, 4.55, 35.51], [-5.96, 0.26, 33.25], [-8.25, 4.54, 33.25], [-5.96, 3.11, 33.25], [-8.25, 1.69, 33.25], [-8.98, 0.27, 30.99], [-6.68, 1.68, 30.98], [-8.97, 3.11, 30.98], [-6.67, 4.54, 30.98], [-7.37, 3.13, 28.72], [-0.51, 1.71, 28.74], [-7.39, 0.25, 28.73], [-0.49, 4.53, 28.73], [-1.18, 3.16, 26.37], [-8.07, 4.54, 26.52], [-5.75, 3.08, 26.37], [-8.07, 1.7, 26.6], [-4.52, 3.11, 37.71], [-2.24, 4.55, 37.73], [-4.53, 0.26, 37.71], [-2.24, 1.68, 37.74], [-2.96, 0.26, 35.51], [-5.24, 4.53, 35.51], [-2.94, 3.11, 35.51], [-5.24, 1.7, 35.51], [-1.36, 3.11, 33.25], [-3.66, 1.69, 33.25], [-1.36, 0.26, 33.25], [-3.66, 4.54, 33.25], [-4.39, 3.11, 30.98], [-2.08, 4.53, 30.99], [-4.38, 0.26, 30.98], [-2.08, 1.7, 30.99], [-2.8, 0.25, 28.75], [-5.1, 4.53, 28.67], [-2.79, 3.12, 28.74], [-5.12, 1.68, 28.69], [-5.79, 0.21, 26.34], [-3.46, 1.67, 26.59], [-1.19, 0.29, 26.54], [-3.46, 4.56, 26.52]], "relaxed_positions_A": [[-3.52, 5.24, 7.06], [-1.29, 1.01, 7.47], [-3.52, 2.3, 8.0], [-3.81, 3.98, 8.18], [-1.01, 4.01, 8.52], [-3.31, 4.43, 9.88], [-1.53, 4.56, 10.15], [-1.24, 0.57, 10.23], [-3.6, 1.8, 10.95], [-1.19, 3.5, 11.45], [-3.42, 0.64, 13.33], [-1.04, 4.67, 13.8], [-3.4, 3.45, 14.46], [-3.11, 1.75, 14.61], [-1.32, 1.65, 14.92], [-3.62, 1.2, 16.25], [-0.81, 1.1, 16.57], [-1.1, 5.1, 16.71], [-3.34, 3.88, 17.37], [-1.13, 2.21, 17.85], [-3.46, 4.98, 19.79], [-1.28, 1.0, 20.22], [-3.67, 2.21, 20.84], [-3.85, 3.91, 21.09], [-0.95, 3.77, 21.37], [-3.25, 4.3, 22.73], [-1.47, 4.41, 22.98], [-1.19, 0.4, 22.88], [-3.5, 1.54, 23.7], [-1.13, 3.21, 24.17], [-8.11, 5.24, 7.06], [-5.88, 1.01, 7.47], [-8.11, 2.3, 8.0], [-8.4, 3.98, 8.18], [-5.61, 4.01, 8.52], [-7.91, 4.43, 9.88], [-6.13, 4.56, 10.15], [-5.83, 0.57, 10.23], [-8.19, 1.8, 10.95], [-5.78, 3.5, 11.45], [-8.02, 0.64, 13.33], [-5.63, 4.67, 13.8], [-7.99, 3.45, 14.46], [-7.7, 1.75, 14.61], [-5.92, 1.65, 14.92], [-8.21, 1.2, 16.25], [-5.4, 1.1, 16.57], [-5.69, 5.1, 16.71], [-7.93, 3.88, 17.37], [-5.72, 2.21, 17.85], [-8.11, 4.97, 19.78], [-5.88, 0.92, 20.09], [-7.95, 2.19, 20.87], [-8.35, 3.86, 21.07], [-5.56, 4.32, 21.51], [-7.87, 4.45, 22.71], [-6.14, 4.31, 23.22], [-5.8, 0.06, 24.11], [-8.18, 1.48, 23.74], [-5.82, 2.82, 23.99], [-9.1, 0.24, 37.74], [-6.82, 1.68, 37.76], [-9.1, 3.1, 37.73], [-6.82, 4.51, 37.76], [-7.53, 3.1, 35.54], [-0.63, 1.66, 35.54], [-7.52, 0.25, 35.54], [-0.63, 4.53, 35.54], [-5.94, 0.25, 33.27], [-8.24, 4.52, 33.27], [-5.94, 3.1, 33.27], [-8.24, 1.67, 33.27], [-8.97, 0.25, 31.01], [-6.67, 1.66, 31.0], [-8.96, 3.1, 31.01], [-6.67, 4.53, 31.01], [-7.36, 3.11, 28.78], [-0.51, 1.71, 28.73], [-7.37, 0.23, 28.75], [-0.49, 4.51, 28.73], [-1.18, 3.21, 26.3], [-8.07, 4.49, 26.55], [-5.74, 3.04, 26.32], [-8.07, 1.71, 26.62], [-4.5, 3.1, 37.74], [-2.22, 4.53, 37.76], [-4.51, 0.25, 37.73], [-2.22, 1.66, 37.76], [-2.94, 0.25, 35.54], [-5.23, 4.51, 35.54], [-2.93, 3.1, 35.54], [-5.23, 1.68, 35.54], [-1.35, 3.1, 33.27], [-3.64, 1.67, 33.27], [-1.35, 0.25, 33.27], [-3.64, 4.52, 33.27], [-4.38, 3.09, 30.99], [-2.08, 4.51, 31.01], [-4.37, 0.24, 31.0], [-2.08, 1.68, 31.01], [-2.79, 0.23, 28.79], [-5.1, 4.51, 28.68], [-2.78, 3.11, 28.76], [-5.12, 1.66, 28.67], [-5.77, 0.14, 26.32], [-3.44, 1.66, 26.61], [-1.18, 0.3, 26.52], [-3.45, 4.55, 26.55]], "largest_force_eV_per_A": 0.045}, "run_times": ["structure search with the learned potential PET-MAD and D3 (108 atoms): 358 s on 16 vCPUs (AMD EPYC).", "r²SCAN+rVV10 potentials and edges of a bulk crystal in our DFT code (20 atoms): 19 s on 16 vCPUs (AMD EPYC).", "HSE06 band edges of a bulk crystal in our DFT code (20 atoms): 12 s on 60 vCPUs (AMD EPYC).", "r²SCAN+rVV10 relaxation of a slab in our DFT code, 3 runs (48 to 108 atoms): 44 to 226 s each on 16 vCPUs (AMD EPYC).", "r²SCAN+rVV10 single point of a slab in our DFT code, 3 runs (48 to 108 atoms): 59 to 238 s each on 16 vCPUs (AMD EPYC)."]}